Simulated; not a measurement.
{"reaction": "PtCl2(CO) + H2O → PtH(OH)Cl2(CO)", "what": "Oxidative addition in the gas: the metal inserts into the O–H bond of H2O.", "about": "One reaction of two uncharged molecules in the gas. The first is a precursor for atomic layer or chemical vapour deposition, a fragment of one or the product of its earlier exchanges, and the other a co-reactant, etchant, by-product or radical that it may meet. Such reactions run where doses overlap, and are only analogues of those on a surface. The reaction was listed by rule, so the same pair may react faster in another way, and its molecules may never have been made. Each is taken as a monomer, though some, such as BH3 and many of Al's, dimerise. Formulas show which atoms are joined, and no multiple bonds.", "method": {"program": "PySCF 2.15.1, in Gaussian basis sets with density fitting. Elements beyond Kr have scalar-relativistic core potentials, and lighter ones no relativity.", "search": "The learned potential OrbMol-v2 searched each molecule's shapes, conformers and spins. It sought the path from random guesses with the bonds half made, and by drawing the free molecules together, and followed each saddle down on both sides. Isomers of one complex are taken to interconvert freely.", "structures": "The lowest few forms of each molecule and the lowest path's saddles were relaxed in ωB97X-D3(BJ), in def2-TZVP with def2-SVP on C and H. So were that path's intermediates, and the reactants' complex and the deepest one where the potential binds them by over 34 kJ/mol, in one whole spin. That functional also gave the harmonic vibrations (by finite differences), the dipoles, the Mayer bond orders and the Hirshfeld charges, whose free atoms are spherical, spin-restricted Hartree–Fock ones.", "energies": "Single points on those structures in def2-TZVPD, with no counterpoise correction. ωB97M-V is the main method, and each molecule has the spin that is lowest in it. Open shells are unrestricted, and so is a singlet saddle, pair's complex or molecule with a partly filled d shell, where ωB97X-D3(BJ) finds that lower. Those states were tested for stability only in that functional, from which the others start. The d⁰ molecules of Cr, Ru and Os were tested too, unless a doubt says otherwise, but are taken as open shells only where all four functionals prefer that by 8 kJ/mol or more, since exact exchange favours it. Other singlet molecules are restricted and untested. r²SCAN has no exact exchange, and usually puts barriers too low. Spin–orbit coupling is left out, but for the levels of free O, OH and halogen atoms, which are from separate first-order PBE0 runs in our DFT code.", "CCSD(T)": "On restricted Hartree–Fock orbitals with a frozen core, in def2-TZVPP, plus MP2's change on going to def2-QZVPP. It isn't extrapolated to a complete basis. Transition metals' outer s and p shells, and the d shells of Ga to Br and In to I, are correlated in these valence bases with no counterpoise correction, which overbinds their saddles and complexes (by up to 26 kJ/mol, or 39%, in a few tests in MP2).", "thermal_terms": "Ideal gases at 1 bar, of rigid rotors with unscaled harmonic vibrations, each in one conformer. The entropy of modes under about 100 cm⁻¹ is damped by Grimme's formula. All the methods share these terms.", "rates": "Transition-state theory from the free reactants over each saddle, with Eckart's tunnelling. That is in series with their meeting, as hard spheres 5 Å across, and with the products' parting, by detailed balance with such a meeting (or for a single product, with its falling apart at kT/h). They're forward rates, in the limit of high pressure, with any complex in a steady state. An error of 10 kJ/mol changes one eightfold at 300 °C. The shared entropies' error can be tenfold too, and isn't in the spread."}, "known_errors": ["Against measurements on small molecules, ωB97M-V missed three of our five marks. Its reaction enthalpies are off by 7 kJ/mol on average (8%) in 27 cases with no transition metal, which passed, and by 20 (24%) in 14 with one, which missed. Its 16 rates of abstraction are off threefold on average, which passed. Its 12 other rates are off twentyfold, and their changes between like cases by 106%, which missed. The worst are its only two of transition metals: Ti(NMe2)4 with NH3 is ten million times too slow, for no known reason, and Fe(CO)4 with H2, which changes spin, 20,000 times too fast. Its 20 activation energies are off by 7 kJ/mol (42%), which missed. In that order CCSD(T), which lacks that Ti case, is off by 6%, 16%, elevenfold, eightfold and 21%. Four more cases have no calculated rate. Nearly all the rates are of silanes and germanes, and none is of Mo, W, Ru, Rh or Ir, nor of an exchange between centres, a silylation, an addition to an oxo or a transfer of O.", "In 47 random cases with a rate, most of them small, a separate search from other random starts gave one over ten times higher in 1 (2%), by 300,000 times, and over ten times lower in 2.", "DFT refines only the potential's lowest saddle for a stage, unless that fails. "], "molecules": {"PtCl2(CO)": {"spin": "singlet", "charges_e": ["Pt +0.41"], "dipole_D": 1.05, "symmetry_number": 2}, "H2O": {"spin": "singlet", "reacting_bonds": ["O–H 0.96 Å, order 1.00"], "dipole_D": 2.05, "symmetry_number": 2}, "PtH(OH)Cl2(CO)": {"spin": "singlet", "reacting_bonds": ["Pt–O 1.91 Å, order 0.90", "Pt–H 1.51 Å, order 0.91"], "charges_e": ["Pt +0.54"], "dipole_D": 3.24, "symmetry_number": 1}}, "the_parted_bond_in_the_product": "O–H 2.68 Å, order 0.06", "reaction_enthalpy_at_298_K_kJ_mol": {"ωB97M-V": 57.4, "PW6B95-D3(BJ)": 61.4, "PBE0-D3(BJ)": 53.7, "r²SCAN-D4": 28.6, "CCSD(T)": 48.6, "range": "32.8 kJ/mol, 66% of their mean size", "signs": "agree"}, "of_which_zero_point_kJ_mol": 4.3, "reaction_entropy_at_298_K_J_mol_K": -146.5, "ωB97M-V_reaction_free_energy_at_1_bar_kJ_mol": {"100 °C": 112.0, "200 °C": 126.3, "300 °C": 140.5, "400 °C": 154.3}, "paths": [{"whole_spin": "singlet", "tries": 280, "path": "The lowest found. A lower one may exist.", "stages": [{"saddle_between": "the reactants' complex and the product, by descents in DFT", "imaginary_mode_cm-1": "946i", "enthalpy_over_the_free_reactants_at_298_K_kJ_mol": {"ωB97M-V": 86.5, "PW6B95-D3(BJ)": 89.2, "PBE0-D3(BJ)": 82.2, "r²SCAN-D4": 58.4, "CCSD(T)": 78.3, "range": "30.8 kJ/mol, 39% of their mean size", "signs": "agree"}, "of_which_zero_point_kJ_mol": -0.4, "entropy_at_298_K_J_mol_K": -149.5, "parting": ["O–H 1.69 Å, order 0.23"], "forming": ["Pt–O 1.96 Å, order 0.76", "Pt–H 1.55 Å, order 0.75"], "other_bonds_between_the_two": ["C–O 3.87 Å, order 0.13"], "charge_on_the_first_reactants_atoms_e": 0.05, "structure_Å": "Pt 0.00 0.00 0.00; C -1.85 0.30 0.42; O -2.93 0.53 0.62; Cl -0.62 -1.62 -1.49; Cl 0.71 1.52 1.57; O 1.84 -0.14 -0.66; H 0.56 0.85 -1.18; H 2.37 0.47 -0.12"}], "lowest_complexes_found": [{"what": "the reactants' complex", "enthalpy_over_the_free_reactants_at_298_K_kJ_mol": {"ωB97M-V": -138.5, "PW6B95-D3(BJ)": -127.3, "PBE0-D3(BJ)": -130.3, "r²SCAN-D4": -131.2, "range": "11.2 kJ/mol, 8% of their mean size", "signs": "agree"}, "entropy_at_298_K_J_mol_K": -145.2, "parting": ["O–H 0.97 Å, order 0.94"], "forming": ["Pt–O 2.10 Å, order 0.39", "Pt–H 2.61 Å, order 0.00"], "charge_on_the_first_reactants_atoms_e": -0.23}]}], "rates": {"°C": [100, 200, 300, 400], "log10_rate_constant_cm3_per_molecule_and_s": {"ωB97M-V": [-26.0, -23.4, -21.6, -20.3], "PW6B95-D3(BJ)": [-26.4, -23.7, -21.8, -20.5], "PBE0-D3(BJ)": [-25.4, -22.9, -21.2, -19.9], "r²SCAN-D4": [-22.1, -20.3, -19.0, -18.1], "CCSD(T)": [-24.9, -22.5, -20.8, -19.6], "range": [4.3, 3.4, 2.8, 2.4]}, "ωB97M-V_log10_chance_per_collision": [-16.8, -14.1, -12.4, -11.1], "ωB97M-V_limited_at_300_°C_by": "a saddle", "ωB97M-V_tunnelling_factor_at_the_highest_saddle": [1.8, 1.4, 1.3, 1.2]}, "doubts": ["A single product has to lose its energy in collisions, so at a reactor's low pressure the rate can be far lower, or the product may fall apart in another way.", "Some of these results are doubtful; see the notes after them."], "notes_on_the_results": {"doubts": ["At 100 °C and 1 bar a complex's free energy in ωB97M-V is 84 kJ/mol under both the free reactants' and the products'. So once collisions have cooled it the pair can be held there, and the products may come far more slowly than this rate, which counts only free reactants."]}, "run_times": ["search over shapes, conformers and spins, with the learned potential OrbMol-v2, 3 runs (3 to 8 atoms): 13 to 43 s each on 4 vCPUs (AMD EPYC, Intel Xeon).", "ωB97X-D3(BJ) relaxations and vibrations, and single points in four functionals, in PySCF, 2 runs (5 to 8 atoms): 673 to 2,434 s each on 16 vCPUs (AMD EPYC).", "ωB97X-D3(BJ) relaxations and vibrations, and single points in four functionals, in PySCF (3 atoms): 18 s on 4 vCPUs (AMD EPYC).", "search for a reaction's path, with the learned potential OrbMol-v2, 3 runs (8 atoms): 124 to 209 s each on 16 vCPUs (AMD EPYC, Intel Xeon).", "ωB97X-D3(BJ) saddle search and vibrations, and single points in four functionals, in PySCF (8 atoms): 938 s on 8 vCPUs (AMD EPYC).", "ωB97X-D3(BJ) relaxation of a complex, its vibrations, and single points in four functionals, in PySCF (8 atoms): 455 s on 8 vCPUs (AMD EPYC).", "CCSD(T) in a triple-zeta basis, and MP2 in that and a quadruple-zeta one, in PySCF, 2 runs (8 atoms): 834 to 908 s each on 16 vCPUs (AMD EPYC).", "CCSD(T) in a triple-zeta basis, and MP2 in that and a quadruple-zeta one, in PySCF (5 atoms): 563 s on 8 vCPUs (AMD EPYC).", "CCSD(T) in a triple-zeta basis, and MP2 in that and a quadruple-zeta one, in PySCF (3 atoms): 5 s on 4 vCPUs (AMD EPYC).", "search for forms with the ligands in other places, with the learned potential OrbMol-v2 (8 atoms): 18 s on 4 vCPUs (AMD EPYC)."]}